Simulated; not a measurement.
{"series": "Ti clusters on α-cristobalite SiO₂(101) with 4.9 single silanols per nm²", "what_changes": "the number of atoms", "about": "These values are gathered from the members' own records, and the series may have further members that aren't given here. A pair of members is compared in the methods that have both. The methods disagree on it if two put it in opposite orders, each by more than any stated margin, and it's otherwise too close to tell if one is within that margin. Signs are counted likewise. A percentage is null where the mean size is within the margin. Agreement between methods doesn't show that they're right.", "quantities": [{"quantity": "binding of the last atom, against a lone adatom, in eV", "methods_and_checks": ["Slab DFT in our DFT code, on the lowest flat and heaped clusters that a search with learned potentials and DFT found. Each semilocal method relaxed those, and any hybrid's or VASP's values are single points. A positive binding is a gain. One that breaks or much stretches a bond of the slab counts as reacted, and is used only where no other was found, or where most clusters react. A cluster is heaped if an atom sits on top of others, or stands over 1.2 Å above one and clearly further from the slab, so an upright one counts. Any other is called flat, and can be tilted, puckered or even three-dimensional. Either may be a saddle. This method missed our own marks against measurements. In r²SCAN+rVV10, dimers' binding on metals had a median error of 47% (0.09 eV; always guessing the measured median gives 34%), too strong in 6 of 14, with the right sign in 10 of 11 changes over 0.1 eV. Lone atoms' binding, nearly all on metals, had a median error of 26% (0.53 eV; always guessing the measured median gives 15%), too strong in 21 of 26, with the right sign in 48 of 62 changes over 0.1 eV. Whether the flat cluster of six is the lower gave the observed wetting in 50 of 59 pairs, and wrongly said 'wets' in 9 and 'does not wet' in 0, while guessing that metals alone are wetted gets 50. No nitride, silica or passivated face was among these. The search can miss a form's lowest cluster, and the slab, its mesh or a sheet's cell can be too small. A search of twice the effort from another seed, on 25 random pairs whose surface mostly stays intact, ended over 0.1 eV lower for 8 of 129 structures and as much higher for 1 (by at most 1.2 eV, or 11% of that one's binding against free atoms). It found 6 forms that the first hadn't, and missed 3. With a denser mesh (and a metal one layer thicker) or a wider sheet, the binding per atom of 12 clusters of four against free atoms moved by at most 0.09 eV (2%). Heaped less flat moved by at most 0.11 eV (10% of its mean size), but for one case whose new search missed the lowest heap, by 2.0 eV."], "members": [{"member": "2 atoms", "note": "Its flat form's atoms differ in height by 1.1 Å, so that form isn't a level layer. A reacted structure lies 4.3 eV lower in r²SCAN+rVV10. Its own record lists doubts.", "r²SCAN+rVV10": 2.66, "PBEsol": 3.77, "rev-vdW-DF2": 3.21, "HSE06+D3(BJ)": 2.23}, {"member": "3 atoms", "note": "Its flat form's atoms differ in height by 1.1 Å, so that form isn't a level layer. A reacted structure lies 6.3 eV lower in r²SCAN+rVV10. Its own record lists doubts.", "r²SCAN+rVV10": 1.35, "PBEsol": 1.67, "rev-vdW-DF2": 1.64}, {"member": "4 atoms", "note": "Its flat form's atoms differ in height by 1.1 Å, so that form isn't a level layer. A reacted structure lies 8.5 eV lower in r²SCAN+rVV10. Its own record lists doubts.", "r²SCAN+rVV10": 2.51, "PBEsol": 3.11, "rev-vdW-DF2": 2.76}, {"member": "5 atoms", "note": "Its flat form's atoms differ in height by 1.7 Å, so that form isn't a level layer. A reacted structure lies 8.6 eV lower in r²SCAN+rVV10. Its own record lists doubts.", "r²SCAN+rVV10": 2.8, "PBEsol": 3.5, "rev-vdW-DF2": 3.02}, {"member": "6 atoms", "note": "A reacted structure lies 7.1 eV lower in r²SCAN+rVV10. Its own record lists doubts.", "r²SCAN+rVV10": 2.43, "PBEsol": 2.68, "rev-vdW-DF2": 2.59}], "agreement": {"margin": 0.05, "all methods": {"on_each_member's_sign": {"agree": 5, "disagree": 0}, "on_each_pair's_order": {"agree": 9, "disagree": 1}}, "PBEsol against r²SCAN+rVV10": {"on_each_member's_sign": {"agree": 5, "disagree": 0}, "on_each_pair's_order": {"agree": 9, "disagree": 1}, "mean_difference": 0.596, "mean_absolute_difference_as_percent_of_the_mean_size": 25.4, "mean_absolute_difference_in_changes_between_members_as_percent_of_their_mean_size": 67.1}, "rev-vdW-DF2 against r²SCAN+rVV10": {"on_each_member's_sign": {"agree": 5, "disagree": 0}, "on_each_pair's_order": {"agree": 9, "disagree": 1}, "mean_difference": 0.294, "mean_absolute_difference_as_percent_of_the_mean_size": 12.5, "mean_absolute_difference_in_changes_between_members_as_percent_of_their_mean_size": 27.2}}}, {"quantity": "energy per atom over the bulk metal, in eV", "methods_and_checks": ["Slab DFT in our DFT code, on the lowest flat and heaped clusters that a search with learned potentials and DFT found. Each semilocal method relaxed those, and any hybrid's or VASP's values are single points. A positive binding is a gain. One that breaks or much stretches a bond of the slab counts as reacted, and is used only where no other was found, or where most clusters react. A cluster is heaped if an atom sits on top of others, or stands over 1.2 Å above one and clearly further from the slab, so an upright one counts. Any other is called flat, and can be tilted, puckered or even three-dimensional. Either may be a saddle. This method missed our own marks against measurements. In r²SCAN+rVV10, dimers' binding on metals had a median error of 47% (0.09 eV; always guessing the measured median gives 34%), too strong in 6 of 14, with the right sign in 10 of 11 changes over 0.1 eV. Lone atoms' binding, nearly all on metals, had a median error of 26% (0.53 eV; always guessing the measured median gives 15%), too strong in 21 of 26, with the right sign in 48 of 62 changes over 0.1 eV. Whether the flat cluster of six is the lower gave the observed wetting in 50 of 59 pairs, and wrongly said 'wets' in 9 and 'does not wet' in 0, while guessing that metals alone are wetted gets 50. No nitride, silica or passivated face was among these. The search can miss a form's lowest cluster, and the slab, its mesh or a sheet's cell can be too small. A search of twice the effort from another seed, on 25 random pairs whose surface mostly stays intact, ended over 0.1 eV lower for 8 of 129 structures and as much higher for 1 (by at most 1.2 eV, or 11% of that one's binding against free atoms). It found 6 forms that the first hadn't, and missed 3. With a denser mesh (and a metal one layer thicker) or a wider sheet, the binding per atom of 12 clusters of four against free atoms moved by at most 0.09 eV (2%). Heaped less flat moved by at most 0.11 eV (10% of its mean size), but for one case whose new search missed the lowest heap, by 2.0 eV."], "members": [{"member": "2 atoms", "note": "Its flat form's atoms differ in height by 1.1 Å, so that form isn't a level layer. A reacted structure lies 4.3 eV lower in r²SCAN+rVV10. Its own record lists doubts.", "r²SCAN+rVV10": 2.59, "PBEsol": 2.59, "rev-vdW-DF2": 2.55}, {"member": "3 atoms", "note": "Its flat form's atoms differ in height by 1.1 Å, so that form isn't a level layer. A reacted structure lies 6.3 eV lower in r²SCAN+rVV10. Its own record lists doubts.", "r²SCAN+rVV10": 2.59, "PBEsol": 2.66, "rev-vdW-DF2": 2.54}, {"member": "4 atoms", "note": "Its flat form's atoms differ in height by 1.1 Å, so that form isn't a level layer. A reacted structure lies 8.5 eV lower in r²SCAN+rVV10. Its own record lists doubts.", "r²SCAN+rVV10": 2.29, "PBEsol": 2.34, "rev-vdW-DF2": 2.25}, {"member": "5 atoms", "note": "Its flat form's atoms differ in height by 1.7 Å, so that form isn't a level layer. A reacted structure lies 8.6 eV lower in r²SCAN+rVV10. Its own record lists doubts.", "r²SCAN+rVV10": 2.06, "PBEsol": 2.07, "rev-vdW-DF2": 2.03}, {"member": "6 atoms", "note": "A reacted structure lies 7.1 eV lower in r²SCAN+rVV10. Its own record lists doubts.", "r²SCAN+rVV10": 1.97, "PBEsol": 2.02, "rev-vdW-DF2": 1.95}], "agreement": {"margin": 0.04, "all methods": {"on_each_member's_sign": {"agree": 5, "disagree": 0}, "on_each_pair's_order": {"agree": 9, "disagree": 0, "too_close_to_tell": 1}}, "PBEsol against r²SCAN+rVV10": {"on_each_member's_sign": {"agree": 5, "disagree": 0}, "on_each_pair's_order": {"agree": 9, "disagree": 0, "too_close_to_tell": 1}, "mean_difference": 0.036, "mean_absolute_difference_as_percent_of_the_mean_size": 1.6, "mean_absolute_difference_in_changes_between_members_as_percent_of_their_mean_size": 10.2}, "rev-vdW-DF2 against r²SCAN+rVV10": {"on_each_member's_sign": {"agree": 5, "disagree": 0}, "on_each_pair's_order": {"agree": 9, "disagree": 0, "too_close_to_tell": 1}, "mean_difference": -0.036, "mean_absolute_difference_as_percent_of_the_mean_size": 1.6, "mean_absolute_difference_in_changes_between_members_as_percent_of_their_mean_size": 4.0}}}, {"quantity": "heaped less flat, for the whole cluster (positive if flat is lower), in eV", "methods_and_checks": ["Slab DFT in our DFT code, on the lowest flat and heaped clusters that a search with learned potentials and DFT found. Each semilocal method relaxed those, and any hybrid's or VASP's values are single points. A positive binding is a gain. One that breaks or much stretches a bond of the slab counts as reacted, and is used only where no other was found, or where most clusters react. A cluster is heaped if an atom sits on top of others, or stands over 1.2 Å above one and clearly further from the slab, so an upright one counts. Any other is called flat, and can be tilted, puckered or even three-dimensional. Either may be a saddle. This method missed our own marks against measurements. In r²SCAN+rVV10, dimers' binding on metals had a median error of 47% (0.09 eV; always guessing the measured median gives 34%), too strong in 6 of 14, with the right sign in 10 of 11 changes over 0.1 eV. Lone atoms' binding, nearly all on metals, had a median error of 26% (0.53 eV; always guessing the measured median gives 15%), too strong in 21 of 26, with the right sign in 48 of 62 changes over 0.1 eV. Whether the flat cluster of six is the lower gave the observed wetting in 50 of 59 pairs, and wrongly said 'wets' in 9 and 'does not wet' in 0, while guessing that metals alone are wetted gets 50. No nitride, silica or passivated face was among these. The search can miss a form's lowest cluster, and the slab, its mesh or a sheet's cell can be too small. A search of twice the effort from another seed, on 25 random pairs whose surface mostly stays intact, ended over 0.1 eV lower for 8 of 129 structures and as much higher for 1 (by at most 1.2 eV, or 11% of that one's binding against free atoms). It found 6 forms that the first hadn't, and missed 3. With a denser mesh (and a metal one layer thicker) or a wider sheet, the binding per atom of 12 clusters of four against free atoms moved by at most 0.09 eV (2%). Heaped less flat moved by at most 0.11 eV (10% of its mean size), but for one case whose new search missed the lowest heap, by 2.0 eV."], "members": [{"member": "3 atoms", "note": "Its flat form's atoms differ in height by 1.1 Å, so that form isn't a level layer. A reacted structure lies 6.3 eV lower in r²SCAN+rVV10. Its own record lists doubts.", "r²SCAN+rVV10": 0.85, "PBEsol": 0.8, "rev-vdW-DF2": 0.79}, {"member": "4 atoms", "note": "Its flat form's atoms differ in height by 1.1 Å, so that form isn't a level layer. A reacted structure lies 8.5 eV lower in r²SCAN+rVV10. Its own record lists doubts.", "r²SCAN+rVV10": -0.4, "PBEsol": -0.61, "rev-vdW-DF2": -0.53, "HSE06+D3(BJ)": -0.23}, {"member": "5 atoms", "note": "Its flat form's atoms differ in height by 1.7 Å, so that form isn't a level layer. A reacted structure lies 8.6 eV lower in r²SCAN+rVV10. Its own record lists doubts.", "r²SCAN+rVV10": -0.68}], "agreement": {"margin": 0.05, "all methods": {"on_each_member's_sign": {"agree": 2, "disagree": 0}, "on_each_pair's_order": {"agree": 1, "disagree": 0}}, "PBEsol against r²SCAN+rVV10": {"on_each_member's_sign": {"agree": 2, "disagree": 0}, "on_each_pair's_order": {"agree": 1, "disagree": 0}, "mean_difference": -0.13, "mean_absolute_difference_as_percent_of_the_mean_size": 20.8, "mean_absolute_difference_in_changes_between_members_as_percent_of_their_mean_size": 12.8}, "rev-vdW-DF2 against r²SCAN+rVV10": {"on_each_member's_sign": {"agree": 2, "disagree": 0}, "on_each_pair's_order": {"agree": 1, "disagree": 0}, "mean_difference": -0.095, "mean_absolute_difference_as_percent_of_the_mean_size": 15.2, "mean_absolute_difference_in_changes_between_members_as_percent_of_their_mean_size": 5.6}}}]}